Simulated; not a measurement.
{"series": "Adsorption of the monoaminosilanes on bare α-Al₂O₃(0001)", "what_changes": "the amino group", "about": "These values are gathered from the members' own records, and the series may have further members that aren't given here. A pair of members is compared in the methods that have both. The methods disagree on it if two put it in opposite orders, each by more than any stated margin, and it's otherwise too close to tell if one is within that margin. Signs are counted likewise. A percentage is null where the mean size is within the margin. Agreement between methods doesn't show that they're right.", "quantities": [{"quantity": "adsorption energy, in eV", "methods_and_checks": ["Plane-wave PAW DFT, with one adsorbate in a periodic slab's cell. A learned potential proposed the poses, r²SCAN+rVV10 relaxed the best, and the other functionals took its lowest structure, which they relaxed again on metals and left as it was elsewhere, so another form may be lower in them. Each value is for the lowest structure found in which the adsorbate stays whole, counted from the clean slab and the free adsorbate, and is negative for binding. A member that reacted in every start, or in effect in its lowest structure, is missing. Reactions weren't searched for and no barrier was calculated, so a member with no remark on a lower product may be only metastable too. Members can also differ in their cell, as each one's coverage shows, and unlike surfaces in their slab's thickness and in how fully they're ended."], "members": [{"member": "SiH3(NEt2)", "note": "0.7 per nm²; Si bonded to the surface's O at 1.72 Å, with 1 Si–H bond much stretched; the search also met a lower product of a reaction, at -2.62 eV in r²SCAN+rVV10; its class is unchecked against measurements; its own record has a doubt", "r²SCAN+rVV10": -2.4, "rev-vdW-DF2": -2.18, "RPBE-D3": -2.2, "HSE06-D3": -2.57, "ωB97M-V": -2.41}, {"member": "SiH3(NiPr2)", "note": "0.7 per nm²; N bonded to the surface's Al at 2.04 Å; the search also met a lower product of a reaction, at -2.23 eV in r²SCAN+rVV10; its class is unchecked against measurements", "r²SCAN+rVV10": -1.92, "rev-vdW-DF2": -1.72, "RPBE-D3": -1.85, "HSE06-D3": -2.12, "ωB97M-V": -2.05}, {"member": "SiH3(NSi2H6)", "note": "0.7 per nm²; Si bonded to the surface's O at 1.71 Å; the search also met a lower product of a reaction, at -2.51 eV in r²SCAN+rVV10; its class is unchecked against measurements", "r²SCAN+rVV10": -2.04, "rev-vdW-DF2": -1.87, "RPBE-D3": -1.89, "HSE06-D3": -2.33, "ωB97M-V": -2.04}], "agreement": {"margin": 0.05, "all methods": {"on_each_member's_sign": {"agree": 3, "disagree": 0}, "on_each_pair's_order": {"agree": 2, "disagree": 0, "too_close_to_tell": 1}}, "rev-vdW-DF2 against r²SCAN+rVV10": {"on_each_member's_sign": {"agree": 3, "disagree": 0}, "on_each_pair's_order": {"agree": 3, "disagree": 0}, "mean_difference": 0.197, "mean_absolute_difference_as_percent_of_the_mean_size": 9.3, "mean_absolute_difference_in_changes_between_members_as_percent_of_their_mean_size": 10.4}, "RPBE-D3 against r²SCAN+rVV10": {"on_each_member's_sign": {"agree": 3, "disagree": 0}, "on_each_pair's_order": {"agree": 2, "disagree": 0, "too_close_to_tell": 1}, "mean_difference": 0.14, "mean_absolute_difference_as_percent_of_the_mean_size": 6.6, "mean_absolute_difference_in_changes_between_members_as_percent_of_their_mean_size": 27.1}, "HSE06-D3 against r²SCAN+rVV10": {"on_each_member's_sign": {"agree": 3, "disagree": 0}, "on_each_pair's_order": {"agree": 3, "disagree": 0}, "mean_difference": -0.22, "mean_absolute_difference_as_percent_of_the_mean_size": 10.4, "mean_absolute_difference_in_changes_between_members_as_percent_of_their_mean_size": 25.0}, "ωB97M-V against r²SCAN+rVV10": {"on_each_member's_sign": {"agree": 3, "disagree": 0}, "on_each_pair's_order": {"agree": 2, "disagree": 0, "too_close_to_tell": 1}, "mean_difference": -0.0467, "mean_absolute_difference_as_percent_of_the_mean_size": 2.2, "mean_absolute_difference_in_changes_between_members_as_percent_of_their_mean_size": 27.1}}}]}